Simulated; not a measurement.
{"property": "nucleation of a metal on a surface: a small cluster, flat against heaped", "metal": "Ir", "atoms": 6, "substrate": "bare β-Mo₂N(001)", "series": ["Ir clusters on bare β-Mo₂N(001), by the number of atoms", "Clusters of 6 atoms on bare β-Mo₂N(001), by the metal", "Clusters of 6 Ir atoms, by the substrate"], "slab": "The slab was cut from the bulk crystal, with 4 atomic layers. The lowest 2 are held at the bulk's places. Its cell has 96 atoms. In r²SCAN+rVV10 this slab is slightly lower with weak magnetic moments, which may be an artefact of the functional.", "method": "Plane-wave PAW DFT, with a dipole correction, a 3×3 k-mesh and 0.15 eV of Gaussian smearing, from which the energies are extrapolated to none. PBEsol (cutoff 510 eV) chose the structures. r²SCAN+rVV10 (570 eV) and RPBE (510 eV) relaxed those again wherever they give a value, with no wider search. All are on r²SCAN+rVV10's lattice. In the DFT code each final energy had a search for lower electronic states with collinear spins, which doesn't try every magnetic order. There is no spin–orbit, zero-point or thermal term, and no vibrations were calculated. The free atom is in each method's lowest state, which needn't be the real atom's.", "search": "The learned potentials PET-MAD-S v1.6.0 and PET-OMat-S v1.0.0 (with D3) and a third one relaxed 590 random, grown and altered starts, and any that split or came within 4.3 Å of its periodic image was dropped. PBEsol at 450 eV on a 2×2 k-mesh shifted off Γ began to relax 26 of their low structures, and went on with 9, of which 3 had the full settings. A potential also chose some of the relaxations' steps, but every structure here ends on DFT's own forces (at most 0.06 eV/Å, or 0.08 in the other relaxed methods).", "definitions": "A cluster is heaped if an atom sits on top of others, or stands over 1.2 Å above one and clearly further from the slab, so an upright one counts. Any other is called flat, and can be tilted, puckered or even three-dimensional. Either may be a saddle. One under which a bond of the slab has parted counts apart, as reacted. Reactions, alloying and defects weren't searched for. But for their difference, the energies are of the lower of flat and heaped, and a positive binding is a gain.", "known_errors": "This method missed our own marks against measurements. In r²SCAN+rVV10, dimers' binding on metals had a median error of 47% (0.09 eV; always guessing the measured median gives 34%), too strong in 6 of 14, with the right sign in 10 of 11 changes over 0.1 eV. Lone atoms' binding, nearly all on metals, had a median error of 26% (0.53 eV; always guessing the measured median gives 15%), too strong in 21 of 26, with the right sign in 48 of 62 changes over 0.1 eV. Whether the flat cluster of six is the lower gave the observed wetting in 50 of 59 pairs, and wrongly said 'wets' in 9 and 'does not wet' in 0, while guessing that metals alone are wetted gets 50. No nitride, silica or passivated face was among these. A search of twice the effort from another seed, on 25 random pairs of this sort, ended over 0.1 eV lower for 8 of 129 structures and as much higher for 1 (by at most 1.2 eV, or 11% of that one's binding against free atoms). It found 6 forms that the first hadn't, and missed 3. With a denser mesh (and a metal one layer thicker) or a wider sheet, the binding per atom of 12 clusters of four against free atoms moved by at most 0.09 eV (2%). Heaped less flat moved by at most 0.11 eV (10% of its mean size), but for one case whose new search missed the lowest heap, by 2.0 eV.", "doubts": ["Some of these results are doubtful; see the notes after them."], "note": "Its flat form's atoms differ in height by 0.9 Å, so that form isn't a level layer.", "energies_eV": {"heaped less flat, for the whole cluster (positive if flat is lower)": {"PBEsol": 0.36, "r²SCAN+rVV10": 0.32, "RPBE": 0.2}, "binding per atom, against lone adatoms": {"PBEsol": 0.26, "r²SCAN+rVV10": 0.3, "RPBE": 0.12}, "binding of the last atom, against a lone adatom": {"PBEsol": 0.5, "r²SCAN+rVV10": 0.71, "RPBE": 0.71}, "energy per atom over the bulk metal": {"PBEsol": 0.9, "r²SCAN+rVV10": 0.87, "RPBE": 0.74}, "binding per atom, against free atoms": {"PBEsol": 7.47, "r²SCAN+rVV10": 6.71, "RPBE": 5.79}, "binding against two clusters, of 4 and 2 atoms": {"PBEsol": 1.62, "r²SCAN+rVV10": 1.96, "RPBE": 2.02}, "binding against two clusters, of 3 and 3 atoms": {"PBEsol": 1.48, "r²SCAN+rVV10": 1.68, "RPBE": 1.36}}, "agreement_on_the_sign": {"heaped less flat, for the whole cluster (positive if flat is lower)": "all 3 methods agree", "binding per atom, against lone adatoms": "all 3 methods agree"}, "reacted_over_the_lowest_intact_in_PBEsol_eV": -0.48, "structures_in_PBEsol": {"surface_cell_ang": [[12.01, 0.0], [0.0, 12.01]], "flat": {"shape": "three-dimensional", "raised_atoms": 0, "distances_between_neighbours_ang": [2.4, 2.46, 2.47, 2.47, 2.47], "each_atom's_nearest_in_the_slab_ang": ["Mo 2.55, Mo 2.59, Mo 2.60, Mo 2.66", "Mo 2.56, Mo 2.59, Mo 2.60, Mo 2.66", "Mo 2.55", "Mo 2.55", "Mo 2.56, Mo 2.59, Mo 2.60, Mo 2.66", "Mo 2.55, Mo 2.59, Mo 2.60, Mo 2.66"], "heights_over_the_clean_slab's_highest_atom_but_H_ang": [1.3, 1.3, 2.23, 2.23, 1.3, 1.3], "largest_move_of_a_slab_atom_but_H_ang": 0.46, "bader_charge_e": -3.08, "atoms'_Hirshfeld_moments_muB": [0.0, 0.0, 0.0, 0.0, 0.0, 0.0], "moment_of_the_cell_muB": 0.0, "work_function_eV": 4.81, "binding_within_the_cluster_lifted_off_and_frozen_eV": 20.52, "binding_of_that_frozen_cluster_to_the_slab_eV": 24.3, "distance_to_its_periodic_image_ang": 6.1, "atoms_from_its_middle_ang": ["Ir -0.06 -2.94 -0.31", "Ir 2.94 0.06 -0.31", "Ir 0.85 -0.85 0.62", "Ir -0.85 0.85 0.62", "Ir 0.06 2.94 -0.31", "Ir -2.94 -0.06 -0.31"], "nearest_slab_atoms_ang": ["Mo -1.39 1.40 -1.81", "Mo 1.40 -1.39 -1.81", "Mo -1.68 -1.68 -1.83", "Mo 1.68 1.68 -1.83", "Mo -4.35 1.46 -1.87", "Mo 1.46 -4.35 -1.87", "Mo 4.35 -1.46 -1.87", "Mo -1.46 4.35 -1.87", "Mo 1.46 4.54 -1.91", "Mo 4.54 1.46 -1.91", "Mo -1.46 -4.54 -1.91", "Mo -4.54 -1.46 -1.91", "N 0.00 0.00 -2.07", "N -3.12 -3.12 -1.63", "N 3.12 3.12 -1.63", "N 0.00 6.01 -1.77", "N -6.01 0.00 -1.77"]}, "heaped": {"shape": "three-dimensional", "raised_atoms": 1, "distances_between_neighbours_ang": [2.4, 2.44, 2.44, 2.44, 2.44], "each_atom's_nearest_in_the_slab_ang": ["Mo 2.57, Mo 2.58, Mo 2.62, Mo 2.67", "Mo 3.29", "Mo 2.45, Mo 2.51, Mo 2.69", "Mo 2.45, Mo 2.51, Mo 2.69", "Mo 2.56", "Mo 2.58, Mo 2.58, Mo 2.62, Mo 2.67"], "heights_over_the_clean_slab's_highest_atom_but_H_ang": [1.32, 2.75, 1.27, 1.27, 2.21, 1.32], "largest_move_of_a_slab_atom_but_H_ang": 0.48, "bader_charge_e": -2.86, "atoms'_Hirshfeld_moments_muB": [0.0, 0.0, 0.0, 0.0, 0.0, 0.0], "moment_of_the_cell_muB": 0.0, "work_function_eV": 4.71, "binding_within_the_cluster_lifted_off_and_frozen_eV": 20.61, "binding_of_that_frozen_cluster_to_the_slab_eV": 23.85, "distance_to_its_periodic_image_ang": 6.4, "atoms_from_its_middle_ang": ["Ir -2.91 -0.05 -0.37", "Ir 0.86 -0.86 1.06", "Ir 0.13 -2.66 -0.42", "Ir 2.66 -0.13 -0.42", "Ir -0.79 0.79 0.52", "Ir 0.05 2.91 -0.37"], "nearest_slab_atoms_ang": ["Mo 1.56 -1.56 -2.08", "Mo -1.65 -1.69 -1.90", "Mo 1.69 1.65 -1.90", "Mo -1.31 1.31 -1.94", "Mo -1.42 4.33 -1.94", "Mo -4.33 1.42 -1.94", "Mo 1.50 4.48 -1.96", "Mo -4.48 -1.50 -1.96", "Mo 1.47 -4.43 -1.95", "Mo 4.42 -1.47 -1.95", "Mo 4.53 1.39 -1.97", "Mo -1.40 -4.53 -1.97", "N 0.08 -0.08 -2.17", "N 3.13 -3.14 -1.76", "N -3.03 3.03 -1.75", "N 3.16 3.07 -1.70", "N -3.07 -3.16 -1.70", "N 0.04 5.98 -1.79", "N -5.98 -0.04 -1.80"]}, "reacted": {"shape": "three-dimensional", "distances_between_neighbours_ang": [2.43, 2.46, 2.5, 2.51, 2.75], "each_atom's_nearest_in_the_slab_ang": ["Mo 2.58, Mo 2.65, Mo 2.95", "Mo 2.44, Mo 2.60", "N 1.99", "Mo 2.46, Mo 2.48, Mo 2.55, Mo 2.62, Mo 2.70", "Mo 2.56, Mo 2.59, Mo 2.60, Mo 2.82", "N 1.95"], "heights_over_the_clean_slab's_highest_atom_but_H_ang": [1.81, 1.85, 1.05, 0.61, 1.36, 1.01], "slab_bonds_parted": {"Mo–Mo": 1, "Mo–N": 6}, "largest_move_of_a_slab_atom_but_H_ang": 2.16, "bader_charge_e": -3.06, "atoms'_Hirshfeld_moments_muB": [0.0, 0.0, 0.0, 0.0, 0.0, 0.0], "moment_of_the_cell_muB": 0.0, "work_function_eV": 4.73, "distance_to_its_periodic_image_ang": 6.3, "atoms_from_its_middle_ang": ["Ir 1.11 0.17 0.53", "Ir -0.69 -1.47 0.56", "Ir 0.63 2.49 -0.23", "Ir -2.09 2.47 -0.67", "Ir -2.35 -3.28 0.08", "Ir 3.38 -0.39 -0.27"], "nearest_slab_atoms_ang": ["N 5.32 -0.43 -0.25", "N 0.68 4.49 -0.23", "Mo -1.00 -2.08 -1.78", "Mo -0.79 0.44 -1.19", "Mo 2.11 1.18 -1.70", "Mo -0.80 4.46 -1.41", "Mo 1.75 -1.88 -1.50", "Mo -3.96 1.06 -1.66", "Mo -3.92 -2.10 -1.56", "Mo -1.08 -4.84 -1.56", "Mo -3.95 4.08 -1.58", "Mo -2.49 2.59 -3.34", "Mo 2.16 4.29 -1.53", "Mo 5.27 1.09 -1.51", "Mo 5.27 -1.87 -1.56", "Mo -3.93 -4.89 -1.60", "N -2.58 -0.51 -1.53", "Mo 3.64 -0.47 -3.40", "N 0.57 -3.56 -1.44", "Mo 0.49 2.65 -3.42", "N -2.54 5.63 -1.34", "N -0.94 1.14 -3.46"]}}, "lone_adatom": {"binding_against_the_free_atom_eV": {"PBEsol": 7.21, "r²SCAN+rVV10": 6.41, "RPBE": 5.66}, "in_PBEsol": {"each_atom's_nearest_in_the_slab_ang": ["Mo 2.59, Mo 2.59, Mo 2.62, Mo 2.62"], "heights_over_the_clean_slab's_highest_atom_but_H_ang": [1.36], "largest_move_of_a_slab_atom_but_H_ang": 0.12, "bader_charge_e": -0.74, "atoms'_Hirshfeld_moments_muB": [0.0], "moment_of_the_cell_muB": 0.0, "work_function_eV": 3.97}}, "free_atom's_unpaired_electrons": {"PBEsol": 3.0, "r²SCAN+rVV10": 3.0, "RPBE": 3.0}, "bulk_metal_cohesive_energy_eV": {"PBEsol": 8.38, "r²SCAN+rVV10": 7.58, "RPBE": 6.53}, "clean_slab_in_PBEsol": {"work_function_eV": 3.91}, "other_runs": "Those of the lone adatom, the clean slab and the other references are in this pair's record of two atoms, and each smaller cluster's in its own.", "notes_on_the_results": {"doubts": ["With 1, 2, 3, 4, 5 and 6 Ir a reacted structure lies lower in PBEsol, so the intact ones that the energies use are only metastable.", "The clean slab is magnetic in r²SCAN+rVV10, which may be an artefact, and the energies there include whatever of that magnetism the metal quenches."]}, "run_times": ["relaxations with a learned potential, and not DFT, 5 runs (102 atoms): 1 to 46 s each on one shared H100.", "search for a cluster's structures on the learned potential PET-MAD-S v1.6.0 (102 atoms): 915 s on 8 vCPUs (AMD EPYC).", "search for a cluster's structures on the learned potential PET-OMat-S v1.0.0 (102 atoms): 833 s on 8 vCPUs (AMD EPYC).", "PBEsol points of a first look at a cluster, in the DFT code, 9 runs (102 atoms): 139 to 483 s each on 16 vCPUs (AMD EPYC, Intel Xeon).", "PBEsol points of a first look at a cluster (first steps chosen on PET-MAD-S v1.6.0, corrected to them), in the DFT code, 8 runs (102 atoms): 107 to 271 s each on 16 vCPUs (AMD EPYC, Intel Xeon).", "PBEsol points of a first look at a cluster (first steps chosen on PET-OMat-S v1.0.0, corrected to them), in the DFT code, 9 runs (102 atoms): 116 to 202 s each on 16 vCPUs (AMD EPYC).", "PBEsol points that relax a cluster (first steps chosen on PET-OMat-S v1.0.0, corrected to them), in the DFT code, 3 runs (102 atoms): 231 to 341 s each on 8 vCPUs (Intel Xeon).", "PBEsol points that relax a cluster, in the DFT code, 2 runs (102 atoms): 72 to 157 s each on 8 vCPUs (AMD EPYC, Intel Xeon).", "PBEsol points that relax a cluster (first steps chosen on PET-MAD-S v1.6.0, corrected to them), in the DFT code, 3 runs (102 atoms): 154 to 481 s each on 8 vCPUs (AMD EPYC, Intel Xeon).", "PBEsol points that relax a cluster (first steps chosen on PET-OMat-S v1.0.0, corrected to them), in the DFT code (102 atoms): 70 s on 16 vCPUs (AMD EPYC).", "PBEsol points that relax a cluster, with the search for lower states (first steps chosen on PET-OMat-S v1.0.0, corrected to them), in the DFT code, 2 runs (102 atoms): 305 to 352 s each on 32 vCPUs (AMD EPYC).", "PBEsol points that relax a cluster, with the search for lower states (first steps chosen on PET-MAD-S v1.6.0, corrected to them), in the DFT code (102 atoms): 425 s on 32 vCPUs (AMD EPYC).", "r²SCAN+rVV10 points that relax a cluster, with the search for lower states (first steps chosen on PET-OMat-S v1.0.0, corrected to them), in the DFT code (102 atoms): 1,184 s on 32 vCPUs (AMD EPYC).", "RPBE points that relax a cluster, with the search for lower states (first steps chosen on PET-OMat-S v1.0.0, corrected to them), in the DFT code (102 atoms): 489 s on 32 vCPUs (AMD EPYC).", "PBEsol single points of a cluster lifted off its slab, with the search for lower states, in the DFT code, 2 runs (6 atoms): 108 to 391 s each on 8 vCPUs (AMD EPYC, Intel Xeon).", "r²SCAN+rVV10 points that relax a cluster, with the search for lower states (first steps chosen on PET-MAD-S v1.6.0, corrected to them), in the DFT code (102 atoms): 1,188 s on 32 vCPUs (AMD EPYC).", "RPBE points that relax a cluster, with the search for lower states (first steps chosen on PET-MAD-S v1.6.0, corrected to them), in the DFT code (102 atoms): 462 s on 32 vCPUs (AMD EPYC)."]}